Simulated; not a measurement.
{"film": "amorphous Ga–Zn oxide (Ga:Zn = 5:1)", "defect": "an oxygen vacancy", "series": "Oxygen vacancies in amorphous Ga–Zn oxide (Ga:Zn = 5:1), from site to site", "method": "Plane-wave PAW DFT in our DFT code, at the one k-point (¼, ¼, ¼) and at the film's own fixed lattice. r²SCAN found the structures, with the middle of a smooth cutoff at 330 eV in the searches and then at 540 eV. HSE06, DD-PBE0 and HISS are single points at those structures, at 510 eV. DD-PBE0 has 1/ε∞ = 0.309 of exact exchange, by the film's calculated ε∞, and HISS is a double range-separated hybrid. An even number of electrons was relaxed without spin, and then tested for a lower magnetic state in r²SCAN, but in the hybrids only at saddles with a narrow gap. \"HSE06, relaxed\" is no single point, but has each structure converged again in HSE06. At each charge DFT relaxed starting structures about the site, and for a full shell that stayed there a learned potential proposed more. The lowest form at the site was taken, which needn't be the lowest in the cell. Where hops were searched, it then settled, step by step, into any lower minimum that it reaches with its electrons kept, either over less than 0.2 eV or, if that minimum is no hop away, by a way no higher than its lowest hop. Values are for the settled form unless they say otherwise. A vacancy lies at that O site of the perfect film which is left over when all O are matched to those by the least movement, so it can move while trapped electrons stay on some of the same metals. An ionised one often settles at another site, and its main level then includes that move. Annealing, which wasn't done, would let an ionised one find lower sites and the glass close up further about it, and so raise its levels. A hop moves an O or H by over 1.5 Å to another site, or changes what an H is bonded to. It keeps any trapped electrons at every minimum and saddle on its way, and in r²SCAN has a barrier back of at least 0.15 eV. Its barrier is r²SCAN's highest saddle over the start, with no zero-point energy or correction for images. Where it has several, those within 0.1 eV of that one were tested too, and some lower ones, as where its prefactor is large. Its rate adds the waiting time over any of them that lengthens the wait by a quarter or more in some method. An untested one may still be the slowest. A rate is along that one way, and counts no time in any minimum but the start. A hop's end may fall further. A single hop may be undone, so these aren't the activation energies of diffusion. Climbing-image nudged elastic bands (NEBs) ran towards the likeliest neighbouring minima. A saddle was sought at each hump, and any that converged was relaxed down both sides, until saddles, or NEBs with no hump, joined the two ends, or a few rounds had run. The lowest hops found are given, with each sort of end in turn. Rates are from harmonic transition-state theory with quantum modes and no thermal expansion, times Skodje and Truhlar's tunnelling factor for a parabolic barrier. A prefactor is one saddle's rate divided by exp(−barrier/kT), so it includes the zero-point energy, which the barrier leaves out. Every method's rate has r²SCAN's prefactor, in which any other mode within 15 cm⁻¹ of zero counts as 15. The modes are the whole cell's, at the lower cutoff. Structures and charges are r²SCAN's. In, Ga and Zn count as bonded to O within 2.65, 2.35 and 2.5 Å, and to H within 2.45, 2.2 and 2.25. A bond to O is broken or made if it passes that by 0.15 Å on both sides. Coordinates are in Å from the O, the vacant site, the H or the middle of two H.", "film's_making": "The film is modelled by 8 cubic, periodic and stoichiometric cells of 174 atoms, with no surface and no hydrogen of their own. A learned potential cooled each from a melt, at 10 K/ps from 1,900 to 700 K, at no pressure. r²SCAN relaxed the cells to zero pressure, though a cube keeps a shear stress of about 1 GPa, and aged them: it put a vacancy (neutral, and +2) or a proton at each O, or a hydride beside each metal atom, relaxed, undid that and relaxed again, and kept any form that was over 0.04 eV lower with no O–O or metal–metal bond. A wider search can still find lower ones. A sputtered or ALD film isn't made so, and its structure may differ.", "known_errors": "At 34 sites r²SCAN's search was repeated with twice the effort and another seed. Of their 50 lowest barriers, 37 stayed within 0.05 eV. The rest moved by a median of 24%, and three several-fold, mostly as the defect began in another form. At the full cutoff and with opposite finite differences, 12 hops' r²SCAN prefactors moved by 0.08 of a decade (root mean square; 20%), but the harmonic approximation itself wasn't tested. Converged again in cells eight times as large, in r²SCAN at the lower cutoff, 61 barriers moved by 0.10 eV (root mean square; 12% of their mean), and most where the defect rearranges the film widely. Nine more had saddles whose filled level lay over r²SCAN's conduction edge or within 0.3 eV of it, and at least four of those ionised. Even with their electrons kept at the defect, the nine fell by 25% on average (17% in HSE06 at those structures), and two by over 75%. At the same structures, 31 r²SCAN barriers differed in VASP by 0.05 eV (root mean square; 6%). Against the RPA at the same structures, 36 barriers of defects with H were on average 12% lower in r²SCAN, and 7 to 8% in HSE06 and DD-PBE0, while HISS's scattered by 12%. For 24 of bare vacancies, the root mean square difference was 5% in HSE06 and DD-PBE0, 10% in r²SCAN and 14% in HISS. ", "lab_check": "We found no measured barrier or rate that is known to be this defect's, so these values are unchecked. Models of films' anneals and transistors' drift that were built on like calculations have missed their tests against measurements.", "cell": {"atoms": "Ga60 Zn12 O102", "side_Å": 12.8, "film's_density_g/cm³": 5.2}, "site": "cell 8, site 132 (Ga3), an O that was chosen at random, apart from its cell's others", "charges": [{"charge": "+2", "start": {"vacant_O_site_in_the_perfect_film,_which_isn't_the_chosen_one": {"its_metals_(and_how_many_O_each_has)": "Ga at 1.81 Å (4 O), Ga at 1.82 Å (4 O), Zn at 2.09 Å (4 O)", "Bader_charge_e": -1.3, "electron's_potential_energy_over_the_mean_at_O_eV": 0.52}}, "search": "21 relaxations at neighbouring places, 43 NEBs and 48 saddles, after pooling with another search in this cell", "hops": [{"hop": "the vacancy moves", "saddles_on_the_way": 2, "at_the_highest": "a rearrangement on the way", "film's_change": {"furthest_move": "O by 1.65 Å", "move_over_0.5_Å": "9 O, 5 Ga and 1 Zn", "bonds_broken": "4 Ga–O and 1 Zn–O", "bonds_made": "5 Ga–O and 1 Zn–O"}, "saddle": {"its_unstable_mode_moves_most": "Ga", "moving_O's_metals": "Ga at 1.85 Å (4 O), Ga at 2.00 Å (5 O), Ga at 2.03 Å (5 O)", "atoms_within_3.5_Å_of_the_moving_O_xyz": "O 0.00 0.00 0.00; Ga 1.51 -1.00 0.37; Ga -1.65 -1.12 0.11; Ga -0.46 0.55 -1.90; O -2.19 0.07 -1.23; Ga 0.38 2.51 0.22; O 0.31 2.22 -1.54; O 2.83 0.17 -0.19; O -1.04 -2.50 1.19; O 1.61 -1.11 2.23; O 1.35 -2.65 -0.43; O 0.37 -0.75 -2.89; O -1.18 2.71 1.07; O -2.60 -0.57 1.69; O -1.84 -2.56 -1.36; Ga 1.29 0.46 3.15", "imaginary_wavenumber_cm⁻¹": 98}, "end": {"metals_about_the_emptied_site": "Ga3"}, "end_over_the_start_eV": {"r²SCAN": 0.31, "HSE06": 0.25, "DD-PBE0": 0.27, "HISS": 0.37, "HSE06, relaxed": 0.25}, "barrier_eV": {"r²SCAN": 0.5, "HSE06": 0.48, "DD-PBE0": 0.53, "HISS": 0.6, "HSE06, relaxed": 0.47}, "barrier's_range_across_methods": {"eV": 0.13, "percent_of_their_mean": 24}, "zero-point_change_eV": -0.04, "rates": {"100 °C": {"prefactor_THz": 77.0, "log10_of_the_rate_per_second": {"r²SCAN": 7.2, "HSE06": 7.3, "DD-PBE0": 6.8, "HISS": 5.8, "HSE06, relaxed": 7.5}, "range_in_decades": 1.7}, "250 °C": {"prefactor_THz": 73.0, "log10_of_the_rate_per_second": {"r²SCAN": 9.1, "HSE06": 9.2, "DD-PBE0": 8.8, "HISS": 8.1, "HSE06, relaxed": 9.3}, "range_in_decades": 1.2}, "400 °C": {"prefactor_THz": 71.0, "log10_of_the_rate_per_second": {"r²SCAN": 10.1, "HSE06": 10.2, "DD-PBE0": 9.9, "HISS": 9.4, "HSE06, relaxed": 10.3}, "range_in_decades": 0.9}}}, {"hop": "the vacancy moves", "saddles_on_the_way": 2, "at_the_highest": "a rearrangement on the way", "film's_change": {"furthest_move": "O by 1.81 Å", "move_over_0.5_Å": "9 O, 4 Ga and 3 Zn", "bonds_broken": "5 Ga–O and 2 Zn–O", "bonds_made": "7 Ga–O and 2 Zn–O"}, "saddle": {"its_unstable_mode_moves_most": "O", "moving_O's_metals": "Ga at 1.80 Å (4 O), Ga at 1.86 Å (5 O), Ga at 2.28 Å (5 O)", "atoms_within_3.5_Å_of_the_moving_O_xyz": "O 0.00 0.00 0.00; Ga -1.49 -0.94 -0.36; Ga 1.22 1.12 -0.86; Ga -1.41 1.69 0.59; O 0.25 2.47 0.13; O 2.52 0.69 0.50; O -2.59 0.54 -0.33; O 1.54 -0.27 -2.28; Ga 2.35 -1.14 0.95; O -1.73 -1.81 1.23; O -1.36 -1.84 -1.94; O 1.18 -1.55 2.30; Ga 0.07 -1.25 -3.00; O -2.06 1.17 2.32; O 2.46 -2.31 -0.47; Zn -0.21 -2.96 1.79; O -0.53 0.66 -3.39", "imaginary_wavenumber_cm⁻¹": 108}, "end": {"metals_about_the_emptied_site": "Ga3Zn"}, "end_over_the_start_eV": {"r²SCAN": 0.22, "HSE06": 0.2, "DD-PBE0": 0.26, "HISS": 0.35, "HSE06, relaxed": 0.18}, "barrier_eV": {"r²SCAN": 0.71, "HSE06": 0.71, "DD-PBE0": 0.77, "HISS": 0.85, "HSE06, relaxed": 0.7}, "barrier's_range_across_methods": {"eV": 0.15, "percent_of_their_mean": 20}, "zero-point_change_eV": -0.04, "rates": {"100 °C": {"prefactor_THz": 310.0, "log10_of_the_rate_per_second": {"r²SCAN": 4.9, "HSE06": 4.9, "DD-PBE0": 4.1, "HISS": 3.0, "HSE06, relaxed": 5.1}, "range_in_decades": 2.0}, "250 °C": {"prefactor_THz": 280.0, "log10_of_the_rate_per_second": {"r²SCAN": 7.6, "HSE06": 7.6, "DD-PBE0": 7.0, "HISS": 6.3, "HSE06, relaxed": 7.7}, "range_in_decades": 1.5}, "400 °C": {"prefactor_THz": 270.0, "log10_of_the_rate_per_second": {"r²SCAN": 9.1, "HSE06": 9.1, "DD-PBE0": 8.7, "HISS": 8.1, "HSE06, relaxed": 9.2}, "range_in_decades": 1.1}}}, {"hop": "the vacancy moves", "saddles_on_the_way": 3, "film's_change": {"furthest_move": "O by 1.73 Å", "move_over_0.5_Å": "9 O, 4 Ga and 1 Zn", "bonds_broken": "3 Ga–O and 3 Zn–O", "bonds_made": "4 Ga–O and 3 Zn–O"}, "saddle": {"its_unstable_mode_moves_most": "O", "moving_O's_metals": "Ga at 1.80 Å (4 O), Ga at 1.83 Å (4 O)", "atoms_within_3.5_Å_of_the_moving_O_xyz": "O 0.00 0.00 0.00; Ga 1.39 -0.67 -0.92; Ga -0.94 -1.17 1.04; Ga -1.72 1.29 -1.79; O -0.46 -2.80 0.29; O 0.28 1.11 2.79; O 0.94 -1.98 -2.20; O -2.69 -0.75 1.43; O -0.61 2.65 -1.65; O 2.21 0.34 -2.26; Zn 2.08 0.74 2.29; O 3.10 -1.15 -0.36; O -0.81 -1.35 2.93; O -3.22 0.87 -0.83; Ga -0.40 -3.04 -1.55", "imaginary_wavenumber_cm⁻¹": 80}, "end": {"metals_about_the_emptied_site": "Ga2Zn2"}, "end_over_the_start_eV": {"r²SCAN": 0.93, "HSE06": 0.94, "DD-PBE0": 1.0, "HISS": 1.13, "HSE06, relaxed": 0.94}, "barrier_eV": {"r²SCAN": 1.23, "HSE06": 1.2, "DD-PBE0": 1.23, "HISS": 1.36, "HSE06, relaxed": 1.2}, "barrier's_range_across_methods": {"eV": 0.17, "percent_of_their_mean": 13}, "zero-point_change_eV": -0.02, "rates": {"100 °C": {"prefactor_THz": 100.0, "log10_of_the_rate_per_second": {"r²SCAN": -2.5, "HSE06": -2.2, "DD-PBE0": -2.6, "HISS": -4.4, "HSE06, relaxed": -2.2}, "range_in_decades": 2.3}, "250 °C": {"prefactor_THz": 110.0, "log10_of_the_rate_per_second": {"r²SCAN": 2.2, "HSE06": 2.5, "DD-PBE0": 2.2, "HISS": 0.9, "HSE06, relaxed": 2.5}, "range_in_decades": 1.6}, "400 °C": {"prefactor_THz": 110.0, "log10_of_the_rate_per_second": {"r²SCAN": 4.9, "HSE06": 5.1, "DD-PBE0": 4.8, "HISS": 3.8, "HSE06, relaxed": 5.1}, "range_in_decades": 1.2}}}, {"hop": "the vacancy moves", "saddles_on_the_way": 3, "film's_change": {"furthest_move": "O by 2.53 Å", "move_over_0.5_Å": "15 O, 7 Ga and 4 Zn", "bonds_broken": "9 Ga–O and 7 Zn–O", "bonds_made": "13 Ga–O and 7 Zn–O"}, "saddle": {"its_unstable_mode_moves_most": "Ga", "moving_O's_metals": "Ga at 1.90 Å (4 O), Ga at 1.94 Å (5 O), Zn at 2.03 Å (4 O)", "atoms_within_3.5_Å_of_the_moving_O_xyz": "O 0.00 0.00 0.00; Ga 0.12 0.56 -1.81; Ga -0.15 1.77 0.77; Zn 0.52 -1.54 1.21; Ga -1.22 -1.67 -1.18; O 0.03 2.39 -1.14; O -1.55 0.01 -2.19; O -1.77 -0.71 2.11; O 1.78 2.12 0.72; O -0.52 -2.84 0.05; O 0.17 -1.91 -2.38; O -0.23 1.62 2.70; O 1.75 0.88 -2.48; O -1.89 2.44 1.09; O 1.20 -0.84 2.93; O 1.98 -2.60 0.36; Ga 2.19 2.21 -1.09; Zn -3.23 -0.56 0.81", "imaginary_wavenumber_cm⁻¹": 52}, "end": {"metals_about_the_emptied_site": "Ga2Zn"}, "end_over_the_start_eV": {"r²SCAN": 0.49, "HSE06": 0.49, "DD-PBE0": 0.52, "HISS": 0.68, "HSE06, relaxed": 0.48}, "barrier_eV": {"r²SCAN": 1.27, "HSE06": 1.25, "DD-PBE0": 1.26, "HISS": 1.37}, "barrier's_range_across_methods": {"eV": 0.12, "percent_of_their_mean": 10}, "zero-point_change_eV": -0.03, "rates": {"100 °C": {"prefactor_THz": 730.0, "log10_of_the_rate_per_second": {"r²SCAN": -2.3, "HSE06": -2.0, "DD-PBE0": -2.2, "HISS": -3.7}, "range_in_decades": 1.7}, "250 °C": {"prefactor_THz": 760.0, "log10_of_the_rate_per_second": {"r²SCAN": 2.7, "HSE06": 2.8, "DD-PBE0": 2.7, "HISS": 1.6}, "range_in_decades": 1.2}, "400 °C": {"prefactor_THz": 780.0, "log10_of_the_rate_per_second": {"r²SCAN": 5.4, "HSE06": 5.5, "DD-PBE0": 5.4, "HISS": 4.6}, "range_in_decades": 0.9}}, "notes": ["At the saddle, a run in relaxed HSE06 failed."]}]}, {"charge": "0", "start": {"vacant_O_site_in_the_perfect_film": {"its_metals_(and_how_many_O_each_has)": "Ga at 1.84 Å (4 O), Ga at 1.92 Å (5 O), Ga at 1.96 Å (5 O)", "Bader_charge_e": -1.34, "electron's_potential_energy_over_the_mean_at_O_eV": 0.04}, "trapped_electrons": {"of_the_highest_filled_level": "Ga with 3 O has 25% (and gains 0.74 e), Ga with 4 O has 17% (and gains 0.51 e)", "closest_of_those_metals": "Ga–Ga at 2.65 Å, against 3.42 in the perfect film"}}, "search": "13 relaxations at neighbouring places, 11 NEBs and 14 saddles", "ionising": "It can give electrons to the conduction band. In r²SCAN the lowest such way found has its top 1.02 eV over the start. That is only an upper bound, and has no rate, since the band lies well over its true edge at this k-point. That way is lower than any hop that was found at this charge, so in r²SCAN it would probably ionise first.", "hops": [{"hop": "the vacancy moves", "saddles_on_the_way": 1, "film's_change": {"furthest_move": "O by 2.06 Å", "move_over_0.5_Å": "1 O", "bonds_broken": "1 Zn–O", "bonds_made": "2 Ga–O"}, "saddle": {"its_unstable_mode_moves_most": "O", "moving_O's_metals": "Ga at 1.83 Å (4 O), Ga at 1.88 Å (4 O), Zn at 2.36 Å (4 O)", "atoms_within_3.5_Å_of_the_moving_O_xyz": "O 0.00 0.00 0.00; Ga 1.27 -0.78 -1.06; Ga -1.15 -1.22 0.85; Zn 1.63 0.54 1.63; Ga -1.66 0.84 -1.68; O 0.01 1.09 2.65; O -0.72 -2.85 0.09; O 2.00 0.26 -2.45; O 0.74 -2.05 -2.36; O -2.91 -0.77 1.24; O -1.01 2.53 -1.79; O -1.06 -1.40 2.75; O 3.01 -1.31 -0.69; Ga -0.01 3.40 -0.55; O 1.66 3.04 0.18", "imaginary_wavenumber_cm⁻¹": 332}, "end": {"trapped_electrons": {"of_the_highest_filled_level": "Zn with 3 O has 24% (and gains 0.48 e), Ga with 4 O has 22% (and gains 0.65 e)", "closest_of_those_metals": "Zn–Ga at 2.48 Å, against 3.16 in the perfect film"}, "metals_about_the_emptied_site": "Ga2Zn2"}, "end_over_the_start_eV": {"r²SCAN": -0.54, "HSE06": -0.54, "DD-PBE0": -0.51, "HISS": -0.51, "HSE06, relaxed": -0.53}, "barrier_eV": {"r²SCAN": 1.27, "HSE06": 1.52, "DD-PBE0": 1.78, "HISS": 2.07, "HSE06, relaxed": 1.51}, "barrier's_range_across_methods": {"eV": 0.8, "percent_of_their_mean": 49}, "zero-point_change_eV": -0.1, "rates": {"100 °C": {"prefactor_THz": 510.0, "log10_of_the_rate_per_second": {"DD-PBE0": -9.4, "HISS": -13.2, "HSE06, relaxed": -5.7}, "range_in_decades": 7.5}, "250 °C": {"prefactor_THz": 330.0, "log10_of_the_rate_per_second": {"DD-PBE0": -2.7, "HISS": -5.4, "HSE06, relaxed": 0.0}, "range_in_decades": 5.3}, "400 °C": {"prefactor_THz": 280.0, "log10_of_the_rate_per_second": {"DD-PBE0": 1.1, "HISS": -1.0, "HSE06, relaxed": 3.1}, "range_in_decades": 4.2}}, "notes": ["At the saddle, in r²SCAN and HSE06, the highest filled level lies over the conduction edge or within 0.3 eV of it, so in a larger cell the band may take its electrons."]}]}], "note_on_the_runs": "A run of rough relaxations has up to four, with the time of all and the steps of the longest.", "run_times": ["rough r²SCAN relaxations of a search, in our DFT code, 10 runs (173 atoms): 117 to 1,325 s each on 4 vCPUs (AMD EPYC, AMD EPYC 9755, Intel Xeon).", "rough r²SCAN bands, with their saddles and descents, in our DFT code, 26 runs (173 atoms): 513 to 6,684 s each on 4 vCPUs (AMD EPYC, Intel Xeon).", "rough r²SCAN bands, with their saddles and descents, in our DFT code, 27 runs (173 atoms): 103 to 1,713 s each on 8 vCPUs (AMD EPYC, AMD EPYC 9755, Intel Xeon).", "rough r²SCAN bands, with their saddles and descents, in our DFT code (173 atoms): 27 s on one H100.", "a rough r²SCAN saddle and its descents, in our DFT code, 3 runs (173 atoms): 505 to 829 s each on 4 vCPUs (AMD EPYC 9755, Intel Xeon).", "r²SCAN saddle search and single point, in our DFT code, 2 runs (173 atoms): 406 to 424 s each on 8 vCPUs (AMD EPYC 9755, Intel Xeon).", "single points in HSE06, DD-PBE0, HISS, with the search for lower states, in our DFT code, 10 runs (173 atoms): 36 to 142 s each on one H100.", "HSE06 saddle search and single point, in our DFT code, 4 runs (173 atoms): 28 to 44 s each on one H100.", "r²SCAN relaxation and single point, in our DFT code, 4 runs (173 atoms): 12 to 20 s each on one H100.", "HSE06 relaxation and single point, in our DFT code, 5 runs (173 atoms): 20 to 27 s each on one H100.", "the whole cell's rough r²SCAN force constants, by finite differences, in our DFT code, 8 runs (173 atoms): 162 to 201 s each on one H100.", "r²SCAN relaxation and single point, in our DFT code (173 atoms): 371 s on 8 vCPUs (Intel Xeon).", "r²SCAN saddle search and single point, in our DFT code, 4 runs (173 atoms): 13 to 25 s each on one H100.", "single points in r²SCAN, HSE06, DD-PBE0, HISS, with the search for lower states, in our DFT code, 2 runs (173 atoms): 39 to 40 s each on one H100."]}